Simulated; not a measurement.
{"formula": "RaBeSiO4", "space_group": "Cm", "property": "orbital make-up of the electronic states", "method": {"name": "r²SCAN, with Löwdin's projections of the states", "program": "our DFT code", "known_error": "In our tests on 61 crystals, our DFT code and VASP agreed within 0.05 eV on a centre and 1 point on a share nine times in ten, but another choice of orbitals often changes a share by 10 to 60% of itself, and typically moves a centre by 0.1 eV, or by 0.3 for an early metal's d and 0.7 for a metal's p."}, "notes": ["Our DFT code projects the states on free atoms' orbitals, made orthogonal by Löwdin's method, and our own script averages over energy, so counts and shares are approximate.", "A shell's centre is the mean energy of the middle 80% of its filled states, over all its element's atoms, and its marks are the means around their 10% and 90% points. Its count includes its share of the bonds, so a formally empty shell has one too.", "What a shell has below the lowest energy that is counted, as in the 2s bands of N, O and F, is left out, so its count can be short.", "Energies are from the valence-band top, and states are counted down to −12 eV. A shell may have gaps between its marks, so its centre is a mean and needn't be a level. Weight in a distant band can pull a mark far out, and the centre too.", "The shares of the highest filled and the lowest empty state are means over any states that are degenerate with them. Those within 0.3 eV can differ, since a flatter band nearby can outweigh that state.", "The empty d shell of Ra is projected on for the shares, and not for the counts.", "The d shell of Ra is wide enough to take in part of the neighbours' states, so its weight in the filled states can be too high.", "The values leave out spin–orbit coupling.", "The remaining notes are on the crystal's structure and ground state.", "Nearly all the compounds of Ra from which the hull is built are copies of like elements' compounds, so a missing competing phase is likelier than usual.", "The gap in r²SCAN is typically 20 to 30% too narrow, by our tests."], "caution": "Some of these results are doubtful; see the notes after them.", "values": {"filled_shells": {"Si 3p": {"electrons_per_atom": 1.0, "centre_eV": -4.05, "lower_mark_eV": -5.7, "upper_mark_eV": -1.9}, "O 2p": {"electrons_per_atom": 5.2, "centre_eV": -2.39, "lower_mark_eV": -5.7, "upper_mark_eV": -0.5}}, "shares_within_0.3_eV_of_the_valence_band_top_percent": {"O 2p": 97, "Ra 6d": 1, "the rest": 2}, "shares_within_0.3_eV_of_the_conduction_band_bottom_percent": {"O 2p": 2, "Ra 6d": 2, "the rest": 96}, "shares_of_the_highest_filled_state_percent": {"O 2p": 98, "the rest": 2}, "shares_of_the_lowest_empty_state_percent": {"Ra 6d": 1, "O 2p": 1, "the rest": 99}}, "structure": {"cell": {"a": 8.992, "b": 5.27, "c": 5.156, "beta": 124.77}, "sites": [["Ra", "2a", 0, 0, 0], ["Be", "2a", 0.2619, 0, 0.7616], ["Si", "2a", 0.5114, 0, 0.5111], ["O", "2a", 0.3502, 0, 0.1369], ["O", "2a", 0.4259, 0, 0.7161], ["O", "4b", 0.1368, 0.2494, 0.5981]], "relaxed_in": "r²SCAN", "starting_structure": "a guess, made by putting other elements into another crystal's structure, with its cell estimated from like compounds, by learned potentials and a fit to DFT's volumes"}, "ground_state": {"method": "r²SCAN", "program": "our DFT code", "energy_above_hull_meV_per_atom": 0, "magnetic_order": "none"}, "notes_on_the_results": {"notes": ["The rest of the states lies in shells that aren't named, such as most elements' outer s, or in no orbital, as between the atoms. At the conduction-band bottom it is so large that the named shells are a poor description. Most metals' empty p shells aren't projected on, so their neighbours' counts and shares take in part of that weight."]}, "run_times": {"this_property": ["Our DFT code, r²SCAN single point with density of states, 2 runs (7 atoms, 6×6×6 k-mesh, 13×13×13 k-mesh for the density of states): 32 s each on 16 vCPUs (Intel Xeon).", "Of these, the runs added for the analysis of the shells (methods run: r²SCAN) used 8.5 vCPU-minutes.", "Of these, the runs added for the analysis of the band edges (methods run: r²SCAN) used 8.5 vCPU-minutes.", "A calculation may also rest on runs that weren't added for it."]}}